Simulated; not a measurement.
{"series": "Adsorption of Sn(NMe2)4 on bare oxides", "what_changes": "the oxide", "about": "These values are gathered from the members' own records, and the series may have further members that aren't given here. A pair of members is compared in the methods that have both. The methods disagree on it if two put it in opposite orders, each by more than any stated margin, and it's otherwise too close to tell if one is within that margin. Signs are counted likewise. A percentage is null where the mean size is within the margin. Agreement between methods doesn't show that they're right.", "quantities": [{"quantity": "adsorption energy, in eV", "methods_and_checks": ["Plane-wave PAW DFT, with one adsorbate in a periodic slab's cell. A learned potential proposed the poses, r²SCAN+rVV10 relaxed the best, and the other functionals took its lowest structure, which they relaxed again on metals and left as it was elsewhere, so another form may be lower in them. Each value is for the lowest structure found in which the adsorbate stays whole, counted from the clean slab and the free adsorbate, and is negative for binding. A member that reacted in every start, or in effect in its lowest structure, is missing. Reactions weren't searched for and no barrier was calculated, so a member with no remark on a lower product may be only metastable too. Members can also differ in their cell, as each one's coverage shows, and unlike surfaces in their slab's thickness and in how fully they're ended."], "members": [{"member": "bare MgO(100)", "note": "0.7 per nm²; N bonded to the surface's Mg at 2.25 Å; its class is unchecked against measurements", "r²SCAN+rVV10": -1.83, "rev-vdW-DF2": -1.41, "RPBE-D3": -2.12, "HSE06-D3": -2.19, "ωB97M-V": -1.84}, {"member": "bare α-quartz SiO₂(0001), closed by siloxane bridges", "note": "0.7 per nm²; no bond to the surface; its class is unchecked against measurements", "r²SCAN+rVV10": -0.7, "rev-vdW-DF2": -0.6, "RPBE-D3": -0.69, "HSE06-D3": -0.81, "ωB97M-V": -0.81}, {"member": "bare anatase TiO₂(101)", "note": "0.5 per nm²; N bonded to the surface's Ti at 2.27 Å; its class is unchecked against measurements", "r²SCAN+rVV10": -2.5, "rev-vdW-DF2": -2.09, "RPBE-D3": -2.2, "HSE06-D3": -2.62, "ωB97M-V": -2.54}, {"member": "bare Cu₂O(111)", "note": "0.8 per nm²; N bonded to the surface's Cu at 1.91 Å; counted from another form of the clean slab, 0.12 eV below its first in r²SCAN+rVV10; its class is unchecked against measurements", "r²SCAN+rVV10": -3.68, "rev-vdW-DF2": -3.15, "RPBE-D3": -3.84, "HSE06-D3": -3.86, "ωB97M-V": -3.86}, {"member": "bare wurtzite ZnO(10-10)", "note": "0.7 per nm²; Sn bonded to the surface's O at 2.09 Å; its class is unchecked against measurements", "r²SCAN+rVV10": -3.6, "rev-vdW-DF2": -3.04, "RPBE-D3": -3.5, "HSE06-D3": -3.51, "ωB97M-V": -3.59}, {"member": "bare β-Ga₂O₃(010)", "note": "0.7 per nm²; Sn bonded to the surface's O at 2.06 Å, with 1 Sn–N bond much stretched; counted from a metastable form of the clean slab; its class is unchecked against measurements; its own record has a doubt", "r²SCAN+rVV10": -4.91, "rev-vdW-DF2": -4.17, "RPBE-D3": -3.79, "HSE06-D3": -4.67, "ωB97M-V": -4.84}, {"member": "bare bixbyite Y₂O₃(111)", "note": "0.5 per nm²; N bonded to the surface's Y at 2.45 Å; its class is unchecked against measurements", "r²SCAN+rVV10": -2.87, "rev-vdW-DF2": -2.39, "RPBE-D3": -2.46, "HSE06-D3": -3.07, "ωB97M-V": -2.95}, {"member": "bare monoclinic ZrO₂(-111)", "note": "0.8 per nm²; N bonded to the surface's Zr at 2.31 Å; its class is unchecked against measurements", "r²SCAN+rVV10": -3.3, "rev-vdW-DF2": -2.68, "RPBE-D3": -2.63, "HSE06-D3": -3.43, "ωB97M-V": -3.46}, {"member": "bare bixbyite In₂O₃(111)", "note": "0.6 per nm²; Sn bonded to the surface's O at 2.19 Å, with 1 In–O bond of the slab opened; its class is unchecked against measurements", "r²SCAN+rVV10": -3.16, "rev-vdW-DF2": -2.49, "RPBE-D3": -2.28, "HSE06-D3": -3.1, "ωB97M-V": -3.18}, {"member": "bare rutile SnO₂(110)", "note": "0.8 per nm²; N bonded to the surface's Sn at 2.35 Å; its class is unchecked against measurements", "r²SCAN+rVV10": -3.29, "rev-vdW-DF2": -2.69, "RPBE-D3": -2.37, "HSE06-D3": -3.28, "ωB97M-V": -3.44}, {"member": "bare hexagonal La₂O₃(0001)", "note": "0.8 per nm²; N bonded to the surface's La at 2.75 Å; its class is unchecked against measurements", "r²SCAN+rVV10": -2.39, "rev-vdW-DF2": -1.94, "RPBE-D3": -1.87, "HSE06-D3": -2.77, "ωB97M-V": -2.42}, {"member": "bare monoclinic HfO₂(-111)", "note": "0.8 per nm²; N bonded to the surface's Hf at 2.28 Å; its class is unchecked against measurements", "r²SCAN+rVV10": -3.48, "rev-vdW-DF2": -2.78, "RPBE-D3": -2.68, "HSE06-D3": -3.51, "ωB97M-V": -3.61}], "agreement": {"margin": 0.05, "all methods": {"on_each_member's_sign": {"agree": 12, "disagree": 0}, "on_each_pair's_order": {"agree": 58, "disagree": 4, "too_close_to_tell": 4}}, "rev-vdW-DF2 against r²SCAN+rVV10": {"on_each_member's_sign": {"agree": 12, "disagree": 0}, "on_each_pair's_order": {"agree": 65, "disagree": 0, "too_close_to_tell": 1}, "mean_difference": 0.523, "mean_absolute_difference_as_percent_of_the_mean_size": 17.6, "mean_absolute_difference_in_changes_between_members_as_percent_of_their_mean_size": 16.3}, "RPBE-D3 against r²SCAN+rVV10": {"on_each_member's_sign": {"agree": 12, "disagree": 0}, "on_each_pair's_order": {"agree": 60, "disagree": 3, "too_close_to_tell": 3}, "mean_difference": 0.44, "mean_absolute_difference_as_percent_of_the_mean_size": 17.3, "mean_absolute_difference_in_changes_between_members_as_percent_of_their_mean_size": 46.4}, "HSE06-D3 against r²SCAN+rVV10": {"on_each_member's_sign": {"agree": 12, "disagree": 0}, "on_each_pair's_order": {"agree": 62, "disagree": 1, "too_close_to_tell": 3}, "mean_difference": -0.0925, "mean_absolute_difference_as_percent_of_the_mean_size": 5.3, "mean_absolute_difference_in_changes_between_members_as_percent_of_their_mean_size": 17.9}, "ωB97M-V against r²SCAN+rVV10": {"on_each_member's_sign": {"agree": 12, "disagree": 0}, "on_each_pair's_order": {"agree": 64, "disagree": 0, "too_close_to_tell": 2}, "mean_difference": -0.0692, "mean_absolute_difference_as_percent_of_the_mean_size": 2.8, "mean_absolute_difference_in_changes_between_members_as_percent_of_their_mean_size": 7.8}}}]}